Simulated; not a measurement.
{"formula": "CoAsTe", "space_group": "P2_1/c", "property": "orbital make-up of the electronic states", "method": {"name": "r²SCAN, with Löwdin's projections of the states", "program": "our DFT code", "known_error": "In our tests on 61 crystals, our DFT code and VASP agreed within 0.05 eV on a centre and 1 point on a share nine times in ten, but another choice of orbitals often changes a share by 10 to 60% of itself, and typically moves a centre by 0.1 eV, or by 0.3 for an early metal's d and 0.7 for a metal's p."}, "notes": ["Our DFT code projects the states on free atoms' orbitals, made orthogonal by Löwdin's method, and our own script averages over energy, so counts and shares are approximate.", "A shell's centre is the mean energy of the middle 80% of its filled states, over all its element's atoms, and its marks are the means around their 10% and 90% points. Its count includes its share of the bonds, so a formally empty shell has one too.", "Energies are from the Fermi level, and states are counted down to −12 eV, or −17 for As 4s, As 4p, Te 5s and Te 5p. A shell may have gaps between its marks, so its centre is a mean and needn't be a level. Weight in a distant band can pull a mark far out, and the centre too.", "Densities of states are of both spins, and are converged to about 5%, except beside narrow peaks and in dips. Those at the Fermi level are averaged over about 0.1 eV, so beside a steep edge they take in its tail.", "The rest of the states lies in shells that aren't named, such as most elements' outer s, or in no orbital, as between the atoms. Most metals' empty p shells aren't projected on, so their neighbours' counts and shares take in part of that weight.", "These states are calculated without spin–orbit coupling, which would split Te 5p."], "values": {"filled_shells": {"Co 3d": {"electrons_per_atom": 7.9, "centre_eV": -2.17, "lower_mark_eV": -4.0, "upper_mark_eV": -1.3}, "As 4s": {"electrons_per_atom": 1.7, "centre_eV": -11.35, "lower_mark_eV": -13.5, "upper_mark_eV": -7.1}, "As 4p": {"electrons_per_atom": 3.5, "centre_eV": -3.81, "lower_mark_eV": -7.5, "upper_mark_eV": -1.5}, "Te 5s": {"electrons_per_atom": 1.8, "centre_eV": -12.25, "lower_mark_eV": -14.1, "upper_mark_eV": -7.7}, "Te 5p": {"electrons_per_atom": 4.1, "centre_eV": -4.16, "lower_mark_eV": -7.6, "upper_mark_eV": -1.4}}, "states_at_the_fermi_level_per_eV_per_atom": 0.12, "mean_states_per_eV_per_atom_in_ranges_from_the_fermi_level": {"−1.5 to 0 eV": 0.5, "−0.3 to 0 eV": 0.1, "0 to 0.3 eV": 0.25, "0 to 1.5 eV": 0.49}, "shares_at_the_fermi_level_percent": {"Co 3d": 55, "Te 5p": 18, "As 4p": 15, "As 4s": 5, "Te 5s": 4, "the rest": 3}, "states_at_the_fermi_level_per_eV_per_atom_of_its_element": {"Co 3d": 0.2, "As 4s": 0.019, "As 4p": 0.057, "Te 5s": 0.014, "Te 5p": 0.066}}, "structure": {"cell": {"a": 6.22, "b": 5.978, "c": 6.2, "beta": 106.35}, "sites": [["Co", "4e", 0.2347, 0.0128, 0.2449], ["As", "4e", 0.1315, 0.1363, 0.8652], ["Te", "4e", 0.3488, 0.6293, 0.149]], "relaxed_in": "r²SCAN", "starting_structure": "a guess, made by putting other elements into another crystal's structure, and relaxing or resizing it with learned potentials"}, "ground_state": {"method": "r²SCAN", "program": "our DFT code", "energy_above_hull_meV_per_atom": 0, "magnetic_order": "none"}, "notes_on_the_results": {"notes": ["Within 1.5 eV of the Fermi level the density of states, per eV and atom and averaged over about 0.1 eV, is highest (1.71) at the lower end of that range. Within 1.5 eV of the Fermi level it is lowest (0.093) at −0.10 eV."]}, "run_times": {"this_property": ["Our DFT code, r²SCAN single point with density of states (12 atoms, 6×6×6 k-mesh, 11×11×11 k-mesh for the density of states): 61 s on 16 vCPUs (AMD EPYC)."]}}